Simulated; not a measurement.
{"property": "segregation of a dopant, solute or vacancy to a planar fault", "host": "GaAs", "host_structure": "zinc-blende", "fault": "coherent twin boundary on (1 1 1)", "guest": "Zr on a site of Ga, at a charge of +1", "series": ["Guests on sites of Ga at the coherent twin boundary on (1 1 1) in zinc-blende GaAs"], "definition": "A segregation energy is that of the cell with the guest at a site, less that with it at the reference, 7.8 Å from the fault's middle. A negative one means that the fault binds the guest. The twin is a rotated one, which keeps the crystal's polarity. The cell has a uniform background of opposite charge, and no free carriers. The record is for this charge alone, which needn't be the stable one. The fault is polar: in r²SCAN an electron's potential energy steps by +0.001 eV across it, as the height rises towards the cation face. So a positive guest lies 0.001 eV higher anywhere below the fault, until free carriers screen the step. Its energies are shifted to count from the crystal on the other side, with the repeated cell's own field taken out. Every method takes r²SCAN's step, so they agree more than they otherwise would. ", "method": "r²SCAN in VASP 6.6.1, with plane waves and PAW, in a fixed periodic cell of 240 sites, in which the faults lie 16 Å apart and the guest 13.9 Å from its images. The learned potential PET-MAD, which knows no charge, relaxed 20 starts, with the guest or its neighbours pushed off each site. r²SCAN relaxed every atom, from each ideal site, shaken and without symmetry. It took the PAW files As, Ga and Zr_sv, and our own optimiser moved the atoms. Any Bader charges are critic2's, on VASP's grid, and any moments are within the PAW spheres. The plane waves had a cutoff of 350 eV, with Gaussian smearing of 0.01 eV, and energies are taken to zero width. The k-mesh was 2×2×1, shifted off Γ. Each final structure was run with and without spin, unless it had closed shells and a gap of over 0.4 eV, and the lower state kept. HSE06 and PBEsol repeated the main sites as single points on r²SCAN's structures, at 350 and 350 eV. The structures were scaled by 1.002 for PBEsol, which brings the pure host to that functional's own volume. HSE06 began from r²SCAN's spin, at the one k-point (¼, ¼, ¼) and with a coarser grid for the orbitals, and its energies add r²SCAN's change from those to its own mesh and grid. There is no spin–orbit coupling, and no vibration or temperature. Neighbours are listed out to 3.00 Å, or to 1.22 times the nearest one's distance if that is more. The clean fault's and the perfect crystal's values are from smaller cells, with their own meshes and cutoffs. VASP's warning BRMIX is harmless where it comes from starting a charged cell with neutral atoms' densities.", "known_errors": "No segregation energy has been checked against a measurement. Wider or longer cells moved ten guests' energies by 0.003 eV (3%) on average, and at most by 0.019. A search with about three times the starts, and harder shakes, changed one of 32 cases drawn at random by over 0.01 eV: an interstitial H, by 0.08. None of those guests had a lone pair. Any checks and tests that are quoted were made in another program, our DFT code, on like cells. On 33 cases in semiconductors, the two programs' segregation energies differed on average by 0.005 eV (2%) in r²SCAN and 0.004 (2%) in HSE06, and at most by 0.04 of 1.5 eV.", "segregation_energy_on_the_site_nearest_the_fault's_middle_eV": {"r2SCAN": -0.09, "HSE06": -0.083, "PBEsol": -0.098}, "agreement": "The methods agree on the sign. They span 0.015, or 17% of their mean size.", "sites": [{"height_ang": -1.23, "segregation_energy_eV": {"r2SCAN": -0.09, "HSE06": -0.083, "PBEsol": -0.098}, "r2SCAN": {"without_the_guest": {"stacking": "hexagonal", "neighbours_ang": "3 As at 2.458, 1 As at 2.469"}, "neighbours_ang": "1 As at 2.584, 3 As at 2.595", "move_off_the_site_ang": 0.02, "bader_charge_e": 1.7, "gap_on_a_mesh_that_misses_the_band_edges_eV": 1.11}}, {"height_ang": 2.05, "segregation_energy_eV": {"r2SCAN": -0.088, "HSE06": -0.079, "PBEsol": -0.088}, "r2SCAN": {"without_the_guest": {"stacking": "cubic", "neighbours_ang": "4 As at 2.455"}, "neighbours_ang": "3 As at 2.594, 1 As at 2.608", "move_off_the_site_ang": 0.08, "bader_charge_e": 1.8, "gap_on_a_mesh_that_misses_the_band_edges_eV": 1.02}}, {"height_ang": -4.51, "segregation_energy_eV": {"r2SCAN": -0.01}, "r2SCAN": {"without_the_guest": {"stacking": "cubic", "neighbours_ang": "4 As at 2.456"}, "neighbours_ang": "1 As at 2.588, 3 As at 2.593", "move_off_the_site_ang": 0.0, "bader_charge_e": 1.7, "gap_on_a_mesh_that_misses_the_band_edges_eV": 1.06}}, {"height_ang": 5.33, "segregation_energy_eV": {"r2SCAN": 0.003}, "r2SCAN": {"without_the_guest": {"stacking": "cubic", "neighbours_ang": "4 As at 2.456"}, "neighbours_ang": "4 As at 2.593", "move_off_the_site_ang": 0.01, "bader_charge_e": 1.7, "gap_on_a_mesh_that_misses_the_band_edges_eV": 1.04}}, {"height_ang": -7.79, "role": "the reference", "stands_at_eV": 0.001, "r2SCAN": {"without_the_guest": {"stacking": "cubic", "neighbours_ang": "4 As at 2.456"}, "neighbours_ang": "4 As at 2.593", "move_off_the_site_ang": 0.01, "bader_charge_e": 1.7, "gap_on_a_mesh_that_misses_the_band_edges_eV": 1.06}}], "clean_fault_r2SCAN": {"energy_mJ_per_m2": 24.1, "expansion_along_the_normal_ang": 0.014, "volume_for_each_site_ang3": 22.83}, "perfect_crystal_r2SCAN": {"space_group": "F-43m (216)", "unstrained_cell_to_which_the_indices_refer": {"a_ang": 5.672, "b_ang": 5.672, "c_ang": 5.672, "alpha": 90.0, "beta": 90.0, "gamma": 90.0}, "bulk_modulus_at_fixed_shape_and_sites_GPa": 74, "unstrained_gap_on_its_own_denser_mesh_eV": 0.98}, "structures_r2SCAN": {"about": "The atoms are those nearest the guest, in Å from it, with z along the fault's normal.", "cell_ang": [[12.032, -6.947, 0.0], [0.0, 13.893, 0.0], [0.0, 0.0, 32.775]], "at_a_height_of_-1.23_ang": ["Zr 0.000 0.000 0.000", "As -0.001 -0.001 2.584", "As 2.112 1.219 -0.887", "As 0.000 -2.439 -0.887", "As -2.112 1.219 -0.887", "Ga 2.023 3.531 0.001", "Ga 4.070 -0.014 0.000", "Ga -2.047 -3.518 0.001", "Ga 2.046 -3.518 0.001", "Ga -4.070 -0.014 0.001", "Ga -2.024 3.531 0.001", "Ga 2.052 1.185 3.322", "Ga -0.001 -2.373 3.322", "Ga -2.055 1.185 3.322", "Ga -2.022 1.168 -3.364", "Ga 2.024 1.168 -3.364", "Ga 0.001 -2.337 -3.364"], "at_the_reference": ["Zr 0.000 0.000 0.000", "As 0.002 0.000 2.593", "As 2.115 1.221 -0.871", "As 0.000 -2.443 -0.871", "As -2.116 1.221 -0.871", "Ga 2.020 3.532 0.013", "Ga 4.069 -0.017 0.013", "Ga -2.049 -3.516 0.013", "Ga 2.049 -3.516 0.013", "Ga -4.070 -0.017 0.013", "Ga -2.021 3.533 0.013", "Ga -2.049 -1.184 3.321", "Ga 0.002 2.368 3.322", "Ga 2.053 -1.184 3.322", "Ga 2.023 1.168 -3.349", "Ga 0.000 -2.336 -3.349", "Ga -2.024 1.168 -3.349"]}, "run_times": ["r²SCAN relaxation of the perfect crystal, in VASP (2 atoms): 119 s on 16 vCPUs (AMD EPYC).", "r²SCAN relaxation of a fault, with single points of it and of the perfect crystal, in VASP, 2 runs (20 to 44 atoms): 1,407 to 1,869 s each on 32 vCPUs (AMD EPYC).", "a search of a guest's sites and forms on the learned potential PET-MAD (240 atoms): 146 s on 16 vCPUs (AMD EPYC).", "r²SCAN runs of the wide cell without a guest, in VASP, 2 runs (240 atoms): 855 to 3,618 s each on 32 vCPUs (AMD EPYC).", "r²SCAN relaxation and single point of a guest at one site, in VASP, 5 runs (240 atoms): 2,116 to 2,701 s each on 32 vCPUs (AMD EPYC).", "HSE06 single points on r²SCAN's structures, in VASP, 3 runs (240 atoms): 5,907 to 6,223 s each on 32 vCPUs (AMD EPYC, Intel Xeon).", "PBEsol search for the perfect crystal's volume, in VASP (2 atoms): 22 s on 16 vCPUs (Intel Xeon).", "PBEsol single points on r²SCAN's structures, in VASP, 3 runs (240 atoms): 474 to 519 s each on 32 vCPUs (AMD EPYC)."]}